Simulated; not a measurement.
{"formula": "VWB3", "space_group": "Cmcm", "property": "plasma frequency and Fermi velocity", "method": {"name": "r²SCAN", "program": "The DFT code and BoltzTraP2 26.3.1", "known_error": "In our tests on 28 metals, its plasma frequencies missed the measured ones by 13% in the median and were mostly too high, most of all in the magnets Fe and FeSn, at 1.7 and 2.6 times the measured."}, "notes": ["BoltzTraP2 interpolated the bands from 2645 irreducible k-points. The sums over the Fermi surface are at 300 K, without spin–orbit coupling. The plasma frequency is Drude's, unscreened. All electrons are taken to have one mean free path λ, which isn't calculated. Correlations that make electrons heavier are left out."], "values": {"plasma_frequency_eV": 5.22, "rms_fermi_velocity_1e5_m_per_s": 5.09, "resistivity_times_mean_free_path_1e-16_ohm_m2": 9.79, "lowest_plasma_frequency_eV": 4.14, "highest_plasma_frequency_eV": 5.89, "resistivity_times_mean_free_path_along_best_axis_1e-16_ohm_m2": 7.74, "resistivity_times_mean_free_path_along_worst_axis_1e-16_ohm_m2": 14.6}, "structure": {"cell": {"a": 3.091, "b": 18.887, "c": 3.029}, "sites": [["V", "4c", 0, 0.0692, 0.25], ["W", "4c", 0, 0.7979, 0.25], ["B", "4c", 0, 0.3869, 0.25], ["B", "4c", 0, 0.4779, 0.25], ["B", "4c", 0, 0.6634, 0.25]], "relaxed_in": "r²SCAN", "starting_structure": "a guess, made by putting other elements into a structure that a learned potential had relaxed, and scaling its cell"}, "ground_state": {"method": "r²SCAN", "program": "dft", "energy_above_hull_meV_per_atom": 23, "magnetic_order": "none"}, "notes_on_the_results": {"notes": ["The plasma frequency is 5.89 eV along c, 5.46 along a and 4.14 along b, with a root mean square of 5.22. On their own k-mesh, these sums have 0.36 states per eV and atom at the Fermi level.", "The resistivity times λ is 7.74 × 10⁻¹⁶ Ω m² along c, 9.21 along a and 14.6 along b, with a harmonic mean of 9.79."]}, "run_times": {"this_property": ["r²SCAN single point with band energies, 8 runs (10 atoms, 640 k-points): from 7 s (bands at 154 k-points) to 18 s (bands at 1,323 k-points) on 16 vCPUs (AMD EPYC), summing to 79 s.", "BoltzTraP2, band interpolation and Boltzmann transport, 4 runs (10 atoms, 7 bands): from 7 s (154 irreducible k-points) to 59 s (2,645 irreducible k-points) on 4 vCPUs (AMD EPYC), summing to 87 s.", "Together these used 27 vCPU-minutes."]}}